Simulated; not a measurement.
{"formula": "FrLiLa2O4", "space_group": "Cmcm", "property": "orbital make-up of the electronic states", "method": {"name": "r²SCAN, with Löwdin's projections of the states", "program": "our DFT code", "known_error": "In our tests on 61 crystals, our DFT code and VASP agreed within 0.05 eV on a centre and 1 point on a share nine times in ten, but another choice of orbitals often changes a share by 10 to 60% of itself, and typically moves a centre by 0.1 eV, or by 0.3 for an early metal's d and 0.7 for a metal's p."}, "notes": ["Our DFT code projects the states on free atoms' orbitals, made orthogonal by Löwdin's method, and our own script averages over energy, so counts and shares are approximate.", "A shell's centre is the mean energy of the middle 80% of its filled states, over all its element's atoms, and its marks are the means around their 10% and 90% points. Its count includes its share of the bonds, so a formally empty shell has one too.", "What a shell has below the lowest energy that is counted, as in the 2s bands of N, O and F, is left out, so its count can be short.", "Energies are from the valence-band top, and states are counted down to −12 eV. A shell may have gaps between its marks, so its centre is a mean and needn't be a level. Weight in a distant band can pull a mark far out, and the centre too.", "The shares of the highest filled and the lowest empty state are means over any states that are degenerate with them. Those within 0.3 eV can differ, since a flatter band nearby can outweigh that state.", "The rest of the states lies in shells that aren't named, such as most elements' outer s, or in no orbital, as between the atoms. Most metals' empty p shells aren't projected on, so their neighbours' counts and shares take in part of that weight.", "The d shell of La is wide enough to take in part of the neighbours' states, so its weight in the filled states can be too high.", "The f shell of La is empty in the free atom, so its count is mixed in from other states, and its weight in the filled states depends much on the projection.", "r²SCAN puts the empty f levels of La too low, so their share of the lowest empty states can be too high.", "The values leave out spin–orbit coupling.", "The remaining notes are on the crystal's structure and ground state.", "Nearly all the compounds of Fr from which the hull is built are copies of like elements' compounds, so a missing competing phase is likelier than usual.", "The gap in r²SCAN is typically 20 to 30% too narrow, by our tests."], "structure": {"cell": {"a": 3.752, "b": 12.697, "c": 12.139}, "sites": [["Fr", "4c", 0, 0.0989, 0.25], ["Li", "4c", 0, 0.8153, 0.25], ["La", "8f", 0, 0.3661, 0.0568], ["O", "4a", 0, 0, 0], ["O", "4c", 0, 0.3854, 0.25], ["O", "8f", 0, 0.2442, 0.5986]], "relaxed_in": "r²SCAN", "starting_structure": "a guess, made by putting other elements into another crystal's structure, with its cell estimated from like compounds, by learned potentials and a fit to DFT's volumes"}, "values": {"filled_shells": {"La 5d": {"electrons_per_atom": 1.3, "centre_eV": -1.59, "lower_mark_eV": -2.8, "upper_mark_eV": -0.6}, "La 4f": {"electrons_per_atom": 0.2, "centre_eV": -0.8, "lower_mark_eV": -1.8, "upper_mark_eV": -0.2}, "O 2p": {"electrons_per_atom": 4.9, "centre_eV": -1.07, "lower_mark_eV": -2.0, "upper_mark_eV": -0.3}}, "shares_within_0.3_eV_of_the_valence_band_top_percent": {"O 2p": 88, "La 4f": 3, "La 5d": 2, "the rest": 7}, "shares_within_0.3_eV_of_the_conduction_band_bottom_percent": {"La 5d": 61, "La 4f": 9, "O 2p": 5, "the rest": 25}, "shares_of_the_highest_filled_state_percent": {"O 2p": 88, "La 4f": 3, "La 5d": 2, "the rest": 7}, "shares_of_the_lowest_empty_state_percent": {"La 5d": 59, "La 4f": 7, "O 2p": 3, "the rest": 31}}, "ground_state": {"method": "r²SCAN", "program": "our DFT code", "energy_above_hull_meV_per_atom": 0, "magnetic_order": "none"}, "run_times": {"this_property": ["Our DFT code, r²SCAN single point with density of states (16 atoms, 147 k-points, 1,280-point k-mesh for the density of states): 70 s on 16 vCPUs (Intel Xeon)."]}}